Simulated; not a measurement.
{"subject": "Diffusion of O as an interstitial along the (011) twin boundary of TiSi2 (C54)", "series": ["Interstitials diffusing along the (011) twin boundary of TiSi2 (C54), in which the moving element changes", "Diffusion of O as an interstitial along grain boundaries of TiSi2 (C54), in which the boundary changes"], "method": "Plane-wave PAW r²SCAN, at a cutoff of 540 eV, with no spin–orbit coupling, zero-point energy, tunnelling or entropy. The periodic cell has 192 sites and one defect, 11.2 Å from its images. Its size is fixed, as are the atoms at its second boundary, 12.0 Å away. The perfect crystal's cell has 96 sites, and meshes that are about as dense. A learned potential proposed the defect's forms and the hops between them, some of several atoms at once, within about 4.5 Å of the boundary. An optimiser of ours then relaxed on r²SCAN's forces the forms that might be lowest, and the forms and saddles of the lowest routes, aiming at 0.03 eV/Å, on 4 k-points and with a Gaussian smearing of 0.25 eV. Those runs had no spin. Hops in which atoms pass from site to site in a ring round the cell, or that take an antisite about half its width from the rest of the defect, were left out. Each relaxed hop was traced from end to end, in steps that move no atom by more than about 1 Å, so a short one may have no points but its ends and its top. No frequencies were calculated. Each energy is a single point on 22 k-points, with a search for lower electronic states, extrapolated from a smearing of 0.15 eV. There the program solves a few k-points and interpolates to the rest, and the search's trials take a coarser mesh. The other methods are such single points on r²SCAN's deciding structures, on 22 k-points, scaled to their own volume of TiSi2: PBEsol (510 eV, lengths × 0.996) and RPBE (510 eV, lengths × 1.0114). Lengths, charges and moments are r²SCAN's. A route is a chain of hops that carries O on without end, at least partly along the named direction, and its migration barrier is its highest point over that defect's lowest form. Each migration barrier counts from the lowest state in its own cell, so where the boundary binds the mover it can have a higher one than the crystal and still carry more.", "known_errors": "In random cases without a gap, a second search, twice as hard and on another potential, changed the easiest direction's value by 0.03 eV on average (2% of the mean value), and by over 0.1 eV in 4 of 32, and the other direction's by 0.02 eV on average (1% of the mean value), and by over 0.1 eV in 3 of 32. In tests, mostly of metals' grain boundaries, a new search in a cell of about twice the area changed the easiest direction's value by 0.15 eV on average (8% of the mean value), and by over 0.1 eV in 7 of 12, and the other direction's by 0.13 eV on average (6% of the mean value), and by over 0.1 eV in 3 of 11. One ordered boundary or interface at 0 K isn't a real one, which is more disordered and has many routes.", "lab_check": "Too few measurements could be compared to pass or fail our migration barriers in conducting compounds. The mean error of r²SCAN was 1.56 eV for 3 loosely measured activation energies of guests in films of TiN (205% of their size, with all of ours too high). Such measurements disagree widely, and a film may have open gaps between its grains.", "clean_boundary": {"method": "r²SCAN", "crystal": "C54", "disorientation_deg": 88.03, "energy_J_m2": 0.273, "excess_volume_A": 0.12, "work_of_separation_J_m2": 3.71, "roomiest_hole_radius_A": 2.19, "roomiest_hole_radius_in_the_bulk_A": 1.74, "repeat_in_coincidence_cells": 1, "found_by": "A search of 1,394 trials on interatomic potentials, ranked by the learned PET-MAD, varied the grains' slide, the boundary's number of atoms and its repeat, at the crystal's composition. r²SCAN relaxed the lowest candidates, and this is the lowest of those that ended soundly, or the simplest that ties with it."}, "in_the_perfect_crystal": [{"defect": "O as an interstitial", "searched": {"PET-MAD": {"starts": 45, "forms": 6, "paths": 210}, "r²SCAN": {"forms": 4, "paths": 4, "further_tops_looked_at": 14}}, "forms": [{"form": "A", "O": {"neighbours_A": {"Si": [1.75, 1.76], "Ti": [1.94]}, "next_atom_beyond_those_A": 2.35, "Voronoi_volume_A3": 9.5, "Bader_charge_e": -1.71}, "over_the_lowest_form_eV": {"r²SCAN": 0.0}}, {"form": "B", "O": {"neighbours_A": {"Si": [1.68, 1.68]}, "next_atom_beyond_those_A": 2.24, "Voronoi_volume_A3": 9.8, "Bader_charge_e": -1.77}, "over_the_lowest_form_eV": {"r²SCAN": 0.04}}, {"form": "C", "O": {"neighbours_A": {"Si": [1.77, 1.79], "Ti": [1.97, 2.0]}, "next_atom_beyond_those_A": 2.73, "Voronoi_volume_A3": 9.6, "Bader_charge_e": -1.69}, "over_the_lowest_form_eV": {"r²SCAN": 0.13}}, {"form": "D", "O": {"neighbours_A": {"Si": [1.65], "Ti": [1.86]}, "next_atom_beyond_those_A": 2.32, "Voronoi_volume_A3": 9.9, "Bader_charge_e": -1.52}, "over_the_lowest_form_eV": {"r²SCAN": 0.37}}], "main_hops": [{"hop": 1, "between_forms": ["C", "C"], "atoms_that_move_A": [["O", 1.17]], "O_at_the_top": {"neighbours_A": {"Si": [1.77, 1.79], "Ti": [1.97, 2.0]}, "next_atom_beyond_those_A": 2.73, "Voronoi_volume_A3": 9.6, "Bader_charge_e": -1.69}, "top": "Its higher end, as no barrier was found between the two.", "top_over_its_two_ends_eV": {"r²SCAN": [0.0, 0.0]}, "top_over_the_lowest_form_eV": {"r²SCAN": 0.13}}, {"hop": 2, "between_forms": ["C", "D"], "atoms_that_move_A": [["O", 0.96]], "O_at_the_top": {"neighbours_A": {"Si": [1.66], "Ti": [1.87, 2.08]}, "next_atom_beyond_those_A": 2.36, "Voronoi_volume_A3": 10.0, "Bader_charge_e": -1.52}, "top_over_its_two_ends_eV": {"r²SCAN": [0.33, 0.09]}, "top_over_the_lowest_form_eV": {"r²SCAN": 0.46}}], "lowest_route_in_any_direction": {"hops_in_a_repeat": 6, "repeat_A": 4.78, "highest_hop": 2, "migration_barrier_eV": {"r²SCAN": 0.46, "PBEsol": 0.36, "RPBE": 0.35}}}], "at_the_boundary": [{"defect": "O as an interstitial", "searched": {"PET-MAD": {"starts": 84, "forms": 23, "paths": 507}, "r²SCAN": {"forms": 6, "paths": 8, "further_tops_looked_at": 17}}, "forms": [{"form": "A", "O": {"height_A": 0.0, "neighbours_A": {"Si": [1.69, 1.69]}, "next_atom_beyond_those_A": 2.1, "Voronoi_volume_A3": 10.8, "Bader_charge_e": -1.74}, "over_the_lowest_form_eV": {"r²SCAN": 0.0}}, {"form": "B", "O": {"height_A": 0.67, "neighbours_A": {"Si": [1.68], "Ti": [1.9, 1.99]}, "next_atom_beyond_those_A": 2.69, "Voronoi_volume_A3": 10.8, "Bader_charge_e": -1.52}, "over_the_lowest_form_eV": {"r²SCAN": 0.11}}, {"form": "C", "O": {"height_A": 1.02, "neighbours_A": {"Si": [1.78, 1.8], "Ti": [1.94, 2.09]}, "next_atom_beyond_those_A": 2.69, "Voronoi_volume_A3": 9.9, "Bader_charge_e": -1.66}, "over_the_lowest_form_eV": {"r²SCAN": 0.53}}, {"form": "D", "O": {"height_A": 1.54, "neighbours_A": {"Si": [1.73, 1.82], "Ti": [2.0, 2.02]}, "next_atom_beyond_those_A": 2.84, "Voronoi_volume_A3": 9.7, "Bader_charge_e": -1.68}, "over_the_lowest_form_eV": {"r²SCAN": 0.56}}], "main_hops": [{"hop": 1, "between_forms": ["B", "D"], "atoms_that_move_A": [["O", 1.9]], "O_at_the_top": {"height_A": 1.39, "neighbours_A": {"Si": [1.74, 1.79], "Ti": [1.98, 2.1]}, "next_atom_beyond_those_A": 2.88, "Voronoi_volume_A3": 9.9, "Bader_charge_e": -1.69}, "top_over_its_two_ends_eV": {"r²SCAN": [0.5, 0.04]}, "top_over_the_lowest_form_eV": {"r²SCAN": 0.6}}, {"hop": 2, "between_forms": ["B", "C"], "atoms_that_move_A": [["O", 2.64]], "O_at_the_top": {"height_A": 1.03, "neighbours_A": {"Si": [1.67, 2.24], "Ti": [1.86, 2.11]}, "next_atom_beyond_those_A": 2.74, "Voronoi_volume_A3": 11.3, "Bader_charge_e": -1.53}, "top_over_its_two_ends_eV": {"r²SCAN": [0.66, 0.24]}, "top_over_the_lowest_form_eV": {"r²SCAN": 0.76}}, {"hop": 3, "between_forms": ["D", "C"], "atoms_that_move_A": [["O", 1.29]], "O_at_the_top": {"height_A": 1.22, "neighbours_A": {"Si": [1.68], "Ti": [1.91, 1.98]}, "next_atom_beyond_those_A": 2.3, "Voronoi_volume_A3": 10.3, "Bader_charge_e": -1.52}, "top_over_its_two_ends_eV": {"r²SCAN": [0.22, 0.25]}, "top_over_the_lowest_form_eV": {"r²SCAN": 0.78}}, {"hop": 4, "between_forms": ["B", "C"], "atoms_that_move_A": [["O", 2.23]], "O_at_the_top": {"height_A": 1.09, "neighbours_A": {"Si": [1.76, 1.81], "Ti": [2.05, 2.07]}, "next_atom_beyond_those_A": 2.52, "Voronoi_volume_A3": 10.1, "Bader_charge_e": -1.68}, "top_over_its_two_ends_eV": {"r²SCAN": [1.01, 0.59]}, "top_over_the_lowest_form_eV": {"r²SCAN": 1.11}}], "lowest_route_along_[100]": {"hops_in_a_repeat": 3, "repeat_A": {"[100]": 4.78, "[01-1]": 0.0}, "highest_hop": 4, "migration_barrier_eV": {"r²SCAN": 1.11, "PBEsol": 0.92, "RPBE": 0.97}}, "lowest_route_along_[01-1]": {"hops_in_a_repeat": 6, "repeat_A": {"[100]": 0.0, "[01-1]": 5.92}, "highest_hop": 3, "migration_barrier_eV": {"r²SCAN": 0.78, "PBEsol": 0.68, "RPBE": 0.64}}}], "result": {"in the perfect crystal": {"migration_barrier_eV": {"r²SCAN": 0.46, "PBEsol": 0.36, "RPBE": 0.35}}, "along [100]": {"migration_barrier_eV": {"r²SCAN": 1.11, "PBEsol": 0.92, "RPBE": 0.97}}, "along [01-1]": {"migration_barrier_eV": {"r²SCAN": 0.78, "PBEsol": 0.68, "RPBE": 0.64}}, "segregation_energy_eV_negative_if_bound": {"r²SCAN": -0.79, "PBEsol": -0.72, "RPBE": -0.72}, "easiest_top_over_the_lowest_state_in_the_perfect_crystal_eV": {"r²SCAN": -0.01, "PBEsol": -0.05, "RPBE": -0.09}, "easiest_direction_less_the_perfect_crystal_eV": {"r²SCAN": 0.32, "PBEsol": 0.32, "RPBE": 0.29}, "agreement": "The methods agree on the sign. In r²SCAN, PBEsol and RPBE the migration barrier is higher along the boundary. They span 0.03 eV, or 9% of the largest.", "with_the_segregation_energy_counted": {"about": "That difference plus the segregation energy is the change in the activation energy of the flux that this defect carries, while it's dilute and in equilibrium with the perfect crystal. A strongly bound one soon fills its sites, and then gains less. Another defect may carry more.", "easiest_direction_less_the_perfect_crystal_eV": {"r²SCAN": -0.47, "PBEsol": -0.41, "RPBE": -0.43}, "agreement": "The methods agree on the sign. In r²SCAN, PBEsol and RPBE that flux has a lower activation energy along the boundary. They span 0.06 eV, or 13% of the largest."}, "log10_rates": {"about": "The common logarithm of (kT/h) exp(−E/kT), per second, with that migration barrier as E. The prefactor is assumed, and entropies and correlation are left out, so it may be off by a few powers of ten. It's for a defect that is already there.", "at_100_C": {"easiest direction": {"r²SCAN": 2.4, "PBEsol": 3.7, "RPBE": 4.2, "spread": 1.8}, "perfect crystal": {"r²SCAN": 6.7, "PBEsol": 8.0, "RPBE": 8.2, "spread": 1.5}}, "at_400_C": {"easiest direction": {"r²SCAN": 7.3, "PBEsol": 8.1, "RPBE": 8.4, "spread": 1.1}, "perfect crystal": {"r²SCAN": 9.7, "PBEsol": 10.5, "RPBE": 10.5, "spread": 0.8}}}}, "structures": {"of": "O as an interstitial, at the boundary, relaxed in r²SCAN", "cell_A": [[9.5577, 5.9227, 0.0], [-9.5577, 5.9227, 0.0], [0.0, 0.0, 23.9105]], "boundary_at_z_A": 11.96, "symbols": "Ti Ti Si Si Si Si Si Si Si Si Ti Ti Si Si Si Si Si Si Si Si Ti Ti Si Si Si Si Si Si Si Si Ti Ti Si Si Si Si Si Si Si Si Ti Ti Si Si Si Si Ti Ti Si Si Si Si Ti Ti Si Si Si Si Ti Ti Si Si Si Si Ti Ti Si Si Si Si Ti Ti Si Si Si Si Ti Ti Ti Ti Si Si Si Si Ti Ti Si Si Si Si Ti Ti Si Si Si Si Ti Ti Si Si Si Si Ti Ti Si Si Si Si Ti Ti Si Si Si Si Ti Ti Ti Ti Si Si Si Si Ti Ti Si Si Si Si Ti Ti Si Si Si Si Ti Ti Si Si Si Si Ti Ti Si Si Si Si Ti Ti Si Si Si Si Ti Ti Ti Ti Si Si Si Si Ti Ti Si Si Si Si Ti Ti Si Si Si Si Ti Ti Si Si Si Si Ti Ti Si Si Si Si Ti Ti Si Si Si Si Ti Ti O", "lowest_form_A": [[-4.14, 10.6, 0.0], [-0.64, 7.63, 0.0], [-1.78, 11.53, 1.15], [-3.0, 8.57, 1.15], [-0.6, 9.53, 1.99], [-4.18, 6.57, 1.99], [-0.6, 9.53, 21.92], [-4.18, 6.57, 21.92], [-3.0, 8.57, 22.76], [-1.78, 11.53, 22.76], [0.64, 4.67, 0.0], [4.14, 1.71, 0.0], [3.0, 5.61, 1.15], [1.78, 2.65, 1.15], [4.18, 3.61, 1.99], [0.6, 0.65, 1.99], [4.18, 3.61, 21.92], [0.6, 0.65, 21.92], [1.78, 2.65, 22.76], [3.0, 5.61, 22.76], [0.64, 10.6, 0.0], [4.14, 7.63, 0.0], [3.0, 11.53, 1.15], [1.78, 8.57, 1.15], [4.18, 9.53, 1.99], [0.6, 6.57, 1.99], [4.18, 9.53, 21.92], [0.6, 6.57, 21.92], [1.78, 8.57, 22.76], [3.0, 11.53, 22.76], [5.42, 10.6, 0.0], [8.92, 7.63, 0.0], [7.78, 11.53, 1.15], [6.56, 8.57, 1.15], [8.95, 9.53, 1.99], [5.38, 6.57, 1.99], [8.95, 9.53, 21.92], [5.38, 6.57, 21.92], [6.56, 8.57, 22.76], [7.78, 11.53, 22.76], [-1.78, 7.5, 3.02], [-3.0, 10.46, 3.02], [-4.19, 8.43, 3.98], [-0.59, 11.39, 3.97], [-1.79, 9.44, 5.01], [-2.99, 6.48, 5.01], [-0.6, 7.4, 5.97], [-4.18, 10.36, 5.97], [-1.79, 11.28, 6.93], [-2.98, 8.32, 6.92], [-4.18, 6.37, 7.97], [-0.59, 9.33, 7.97], [-3.0, 10.26, 8.92], [-1.78, 7.29, 8.92], [-4.12, 8.17, 9.95], [-0.6, 11.18, 9.96], [-1.77, 9.18, 10.8], [-2.98, 6.2, 10.8], [-0.63, 7.16, 11.96], [-4.12, 10.14, 11.96], [-2.98, 6.2, 13.11], [-1.77, 9.18, 13.11], [-4.12, 8.18, 13.96], [-0.61, 11.18, 13.96], [-3.01, 10.26, 14.99], [-1.78, 7.3, 14.98], [-0.59, 9.33, 15.94], [-4.19, 6.37, 15.94], [-2.98, 8.32, 16.99], [-1.79, 11.28, 16.98], [-4.18, 10.36, 17.94], [-0.6, 7.4, 17.94], [-2.99, 6.48, 18.9], [-1.79, 9.44, 18.9], [-0.59, 11.39, 19.94], [-4.19, 8.43, 19.93], [-1.78, 7.5, 20.88], [-3.0, 10.46, 20.89], [3.0, 1.57, 3.02], [1.78, 4.53, 3.02], [0.59, 2.5, 3.97], [4.19, 5.47, 3.97], [2.99, 3.52, 5.01], [1.79, 0.55, 5.01], [4.18, 1.47, 5.97], [0.6, 4.44, 5.97], [2.99, 5.37, 6.91], [1.77, 2.39, 6.9], [0.58, 0.45, 7.97], [4.18, 3.4, 7.94], [1.77, 4.35, 8.86], [2.99, 1.35, 8.88], [0.59, 2.29, 9.89], [4.22, 5.37, 9.96], [3.28, 3.3, 10.51], [1.77, 0.28, 10.79], [4.09, 1.24, 11.96], [0.66, 4.14, 11.96], [1.77, 0.28, 13.12], [3.27, 3.3, 13.4], [0.59, 2.29, 14.02], [4.22, 5.38, 13.95], [1.77, 4.35, 15.05], [2.99, 1.35, 15.03], [4.18, 3.4, 15.97], [0.58, 0.45, 15.94], [1.77, 2.39, 17.01], [3.0, 5.37, 17.0], [0.6, 4.44, 17.94], [4.18, 1.47, 17.94], [1.79, 0.55, 18.9], [2.99, 3.52, 18.9], [4.19, 5.47, 19.94], [0.59, 2.51, 19.94], [3.0, 1.57, 20.89], [1.78, 4.53, 20.89], [3.0, 7.5, 3.02], [1.78, 10.46, 3.02], [0.59, 8.43, 3.97], [4.19, 11.39, 3.97], [2.99, 9.44, 5.01], [1.78, 6.48, 5.01], [4.18, 7.4, 5.96], [0.59, 10.36, 5.97], [2.98, 11.27, 6.92], [1.78, 8.32, 6.92], [0.59, 6.38, 7.97], [4.19, 9.34, 7.96], [1.78, 10.26, 8.92], [2.99, 7.32, 8.91], [0.6, 8.22, 9.96], [4.17, 11.18, 9.96], [2.99, 9.19, 10.8], [1.79, 6.2, 10.8], [4.15, 7.17, 11.96], [0.63, 10.11, 11.96], [1.79, 6.2, 13.12], [2.99, 9.19, 13.11], [0.61, 8.22, 13.95], [4.17, 11.18, 13.95], [1.78, 10.26, 14.99], [2.99, 7.32, 15.0], [4.19, 9.34, 15.95], [0.58, 6.38, 15.95], [1.78, 8.32, 17.0], [2.99, 11.27, 17.0], [0.59, 10.36, 17.94], [4.18, 7.4, 17.95], [1.78, 6.48, 18.9], [2.99, 9.44, 18.9], [4.19, 11.39, 19.94], [0.59, 8.43, 19.94], [3.0, 7.5, 20.89], [1.78, 10.46, 20.89], [7.78, 7.5, 3.02], [6.56, 10.46, 3.02], [5.37, 8.43, 3.97], [8.97, 11.39, 3.97], [7.77, 9.44, 5.02], [6.56, 6.48, 5.01], [8.96, 7.39, 5.96], [5.37, 10.36, 5.97], [7.77, 11.28, 6.92], [6.57, 8.32, 6.92], [5.38, 6.37, 7.95], [8.95, 9.33, 7.95], [6.56, 10.26, 8.92], [7.78, 7.3, 8.92], [5.38, 8.23, 9.95], [8.97, 11.17, 9.95], [7.78, 9.18, 10.8], [6.58, 6.24, 10.8], [8.93, 7.16, 11.96], [5.4, 10.12, 11.96], [6.58, 6.24, 13.11], [7.78, 9.18, 13.11], [5.38, 8.23, 13.96], [8.97, 11.17, 13.96], [6.56, 10.26, 14.99], [7.78, 7.3, 14.99], [8.95, 9.33, 15.96], [5.38, 6.37, 15.96], [6.57, 8.32, 16.99], [7.77, 11.28, 16.99], [5.37, 10.36, 17.94], [8.96, 7.39, 17.95], [6.57, 6.48, 18.9], [7.77, 9.44, 18.9], [8.97, 11.39, 19.94], [5.37, 8.43, 19.94], [7.78, 7.5, 20.88], [6.56, 10.46, 20.89], [2.44, 3.03, 11.96]], "top_of_the_easiest_route_A": [[-4.14, 10.6, 0.0], [-0.64, 7.63, 0.0], [-1.78, 11.53, 1.15], [-3.0, 8.57, 1.15], [-0.6, 9.53, 1.99], [-4.18, 6.57, 1.99], [-0.6, 9.53, 21.92], [-4.18, 6.57, 21.92], [-3.0, 8.57, 22.76], [-1.78, 11.53, 22.76], [0.64, 4.67, 0.0], [4.14, 1.71, 0.0], [3.0, 5.61, 1.15], [1.78, 2.65, 1.15], [4.18, 3.61, 1.99], [0.6, 0.65, 1.99], [4.18, 3.61, 21.92], [0.6, 0.65, 21.92], [1.78, 2.65, 22.76], [3.0, 5.61, 22.76], [0.64, 10.6, 0.0], [4.14, 7.63, 0.0], [3.0, 11.53, 1.15], [1.78, 8.57, 1.15], [4.18, 9.53, 1.99], [0.6, 6.57, 1.99], [4.18, 9.53, 21.92], [0.6, 6.57, 21.92], [1.78, 8.57, 22.76], [3.0, 11.53, 22.76], [5.42, 10.6, 0.0], [8.92, 7.63, 0.0], [7.78, 11.53, 1.15], [6.56, 8.57, 1.15], [8.95, 9.53, 1.99], [5.38, 6.57, 1.99], [8.95, 9.53, 21.92], [5.38, 6.57, 21.92], [6.56, 8.57, 22.76], [7.78, 11.53, 22.76], [-1.78, 7.5, 3.02], [-3.0, 10.46, 3.02], [-4.19, 8.43, 3.98], [-0.59, 11.39, 3.97], [-1.78, 9.44, 5.02], [-2.99, 6.48, 5.02], [-0.59, 7.4, 5.97], [-4.18, 10.36, 5.97], [-1.78, 11.29, 6.91], [-2.98, 8.31, 6.92], [-4.19, 6.37, 7.97], [-0.59, 9.32, 7.95], [-3.01, 10.28, 8.87], [-1.78, 7.29, 8.94], [-4.17, 8.23, 9.96], [-0.58, 11.24, 9.91], [-1.7, 9.27, 10.67], [-3.02, 6.21, 10.81], [-0.55, 7.11, 11.89], [-4.17, 10.14, 11.93], [-3.26, 6.19, 13.17], [-1.9, 9.57, 12.93], [-4.28, 8.29, 14.0], [-0.56, 11.2, 14.01], [-3.04, 10.32, 15.02], [-1.8, 7.24, 15.04], [-0.61, 9.32, 15.92], [-4.21, 6.36, 15.97], [-3.0, 8.32, 17.0], [-1.78, 11.28, 16.99], [-4.18, 10.37, 17.93], [-0.6, 7.39, 17.94], [-3.0, 6.48, 18.89], [-1.79, 9.44, 18.89], [-0.59, 11.38, 19.94], [-4.19, 8.43, 19.94], [-1.78, 7.5, 20.88], [-3.0, 10.46, 20.89], [3.0, 1.57, 3.02], [1.78, 4.53, 3.02], [0.59, 2.51, 3.97], [4.19, 5.47, 3.97], [2.99, 3.51, 5.01], [1.79, 0.56, 5.01], [4.19, 1.47, 5.97], [0.6, 4.44, 5.96], [2.99, 5.36, 6.92], [1.79, 2.4, 6.92], [0.6, 0.45, 7.95], [4.18, 3.4, 7.96], [1.78, 4.33, 8.91], [3.0, 1.38, 8.92], [0.6, 2.3, 9.95], [4.18, 5.26, 9.92], [3.0, 3.27, 10.79], [1.79, 0.3, 10.79], [4.15, 1.26, 11.96], [0.63, 4.2, 11.94], [1.78, 0.31, 13.1], [2.98, 3.28, 13.1], [0.6, 2.3, 13.94], [4.18, 5.26, 13.96], [1.77, 4.33, 15.0], [2.98, 1.38, 14.99], [4.15, 3.42, 15.98], [0.6, 0.46, 15.96], [1.78, 2.4, 17.0], [2.98, 5.36, 16.99], [0.59, 4.44, 17.94], [4.17, 1.47, 17.95], [1.78, 0.55, 18.9], [2.99, 3.52, 18.9], [4.19, 5.47, 19.94], [0.59, 2.51, 19.94], [3.0, 1.58, 20.88], [1.78, 4.53, 20.89], [3.0, 7.5, 3.02], [1.78, 10.46, 3.02], [0.59, 8.43, 3.97], [4.19, 11.39, 3.97], [2.99, 9.44, 5.01], [1.79, 6.48, 5.01], [4.18, 7.4, 5.96], [0.6, 10.36, 5.97], [3.0, 11.28, 6.92], [1.79, 8.32, 6.91], [0.6, 6.37, 7.96], [4.19, 9.34, 7.96], [1.78, 10.26, 8.91], [3.0, 7.31, 8.9], [0.64, 8.21, 9.93], [4.18, 11.19, 9.96], [3.01, 9.19, 10.78], [1.84, 6.19, 10.79], [4.16, 7.15, 11.95], [0.62, 10.13, 11.94], [1.84, 6.17, 13.11], [3.02, 9.19, 13.1], [0.78, 8.2, 13.95], [4.13, 11.16, 13.97], [1.78, 10.27, 14.99], [3.02, 7.3, 14.99], [4.19, 9.34, 15.95], [0.6, 6.37, 15.92], [1.79, 8.32, 16.98], [2.98, 11.28, 17.0], [0.59, 10.36, 17.93], [4.18, 7.4, 17.95], [1.78, 6.48, 18.9], [2.99, 9.44, 18.9], [4.19, 11.39, 19.94], [0.59, 8.43, 19.93], [3.0, 7.5, 20.88], [1.78, 10.45, 20.89], [7.78, 7.5, 3.02], [6.56, 10.46, 3.02], [5.37, 8.43, 3.97], [8.97, 11.39, 3.97], [7.77, 9.44, 5.01], [6.56, 6.48, 5.01], [8.96, 7.4, 5.96], [5.38, 10.36, 5.97], [7.77, 11.28, 6.93], [6.57, 8.33, 6.92], [5.37, 6.39, 7.95], [8.97, 9.33, 7.96], [6.56, 10.26, 8.92], [7.78, 7.32, 8.9], [5.38, 8.22, 9.94], [8.96, 11.15, 9.93], [7.78, 9.18, 10.8], [6.56, 6.22, 10.78], [8.92, 7.14, 11.95], [5.4, 10.08, 11.94], [6.55, 6.25, 13.1], [7.77, 9.17, 13.11], [5.37, 8.23, 13.97], [8.97, 11.13, 13.96], [6.56, 10.28, 14.98], [7.77, 7.3, 15.0], [8.97, 9.32, 15.95], [5.36, 6.39, 15.95], [6.57, 8.32, 16.99], [7.77, 11.25, 17.02], [5.37, 10.36, 17.95], [8.96, 7.4, 17.95], [6.56, 6.48, 18.9], [7.77, 9.44, 18.9], [8.96, 11.39, 19.94], [5.37, 8.43, 19.94], [7.78, 7.5, 20.89], [6.56, 10.46, 20.89], [-1.73, 7.91, 13.17]]}, "run_times": ["search for forms and paths on the learned potential PET-MAD (193 atoms): 7,493 s on 16 vCPUs (AMD EPYC).", "r²SCAN relaxations of forms, paths and saddles in the DFT code, 40 runs (97 to 193 atoms): 82 to 6,506 s each on 8 vCPUs (AMD EPYC, Intel Xeon).", "search for forms and paths on the learned potential PET-MAD, 16 runs (97 to 193 atoms): 3 to 3,641 s each on 8 vCPUs (AMD EPYC, Intel Xeon).", "r²SCAN single point, with a search for lower electronic states, in the DFT code, 9 runs (192 to 193 atoms): 43 to 54 s each on one H100.", "PBEsol stresses of the perfect crystal, for its lattice, in the DFT code (6 atoms): 76 s on 16 vCPUs (AMD EPYC).", "PBEsol single point, with a search for lower electronic states, in the DFT code, 5 runs (192 to 193 atoms): 27 to 32 s each on one H100.", "RPBE stresses of the perfect crystal, for its lattice, in the DFT code (6 atoms): 59 s on 16 vCPUs (AMD EPYC).", "RPBE single point, with a search for lower electronic states, in the DFT code, 5 runs (192 to 193 atoms): 29 to 33 s each on one H100.", "r²SCAN single point, with a search for lower electronic states, in the DFT code, 6 runs (96 to 97 atoms): 413 to 865 s each on 8 vCPUs (AMD EPYC, Intel Xeon).", "PBEsol single point, with a search for lower electronic states, in the DFT code, 4 runs (96 to 97 atoms): 175 to 594 s each on 8 vCPUs (AMD EPYC, Intel Xeon).", "RPBE single point, with a search for lower electronic states, in the DFT code, 4 runs (96 to 97 atoms): 171 to 741 s each on 8 vCPUs (AMD EPYC, Intel Xeon)."]}